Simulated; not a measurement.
{"formula": "TeS", "space_group": "P1", "property": "surface energy and band edges", "of": {"face": "(0 1 0)", "terminations": ["Te, with S at 0.33 Å beneath it as cut", "2 S, with 2 Te at 0.77 Å beneath it as cut"]}, "method": {"name": "r²SCAN+rVV10 on a slab", "program": "dft"}, "notes": ["The cut breaks no bond between nearest neighbours.", "The slab's two sides differ, so its energy and stress are their means, and any pair of numbers is in the order of the terminations.", "The slab is bare and stoichiometric. A learned potential (PET-OMat) chose its cut.", "The values leave out spin–orbit coupling.", "The remaining notes are on the crystal's structure and ground state.", "Without spin–orbit coupling, a narrow gap in r²SCAN+rVV10 of a compound of Sb, Te, Hg or Tl can be too wide as well as too narrow.", "With spin–orbit coupling a gap in r²SCAN+rVV10 is usually too narrow, so it needn't be nearer the real one than the gap without."], "caution": "Some of these results are doubtful; see the notes after them.", "structure": {"cell": {"a": 4.274, "b": 4.384, "c": 10.332, "alpha": 89.4, "beta": 89.12, "gamma": 62.41}, "sites": [["Te", "1a", 0, 0, 0], ["Te", "1a", 0.0013, 1.0016, 0.524], ["Te", "1a", 0.7335, 0.7283, 0.3352], ["S", "1a", 0.5356, 0.1928, 0.1678], ["S", "1a", 0.5262, 0.2045, 0.6948], ["S", "1a", 0.725, 0.8136, 0.8319]], "relaxed_in": "r²SCAN+rVV10", "starting_structure": "a guess, made by putting other elements into another crystal's structure, and relaxing or resizing it with learned potentials", "slab": {"atoms": 36, "thickness_A": 23.3, "surface_cell": {"a": 4.27, "b": 10.33, "gamma": 90.9}}}, "values": {"mean_surface_energy_J_per_m2": null, "ionisation_energy_eV": null, "electron_affinity_eV": null}, "ground_state": {"method": "r²SCAN+rVV10", "program": "dft", "energy_above_hull_meV_per_atom": 38, "magnetic_order": "none"}, "notes_on_the_results": {"notes": ["As cut, the slab seems to have an electric field inside, from a polar cut or from charge that passes between its sides, and it wasn't relaxed. Another termination of this face needn't have one. Such a field tilts a slab's levels, and makes its energy depend on its thickness. So its figures are unreliable, and none is given as a value."], "on_the_method": {"known_error": "None applies, since it gives no value."}}, "run_times": {"this_property": ["The learned potential PET-OMat, first guess at the structure, which DFT may not use (6 atoms): 12 s on 4 vCPUs (AMD EPYC).", "The learned potential PET-OMat, screening and relaxations of candidate slabs, 5 runs (at most 128 atoms): from 63 s (1 face) to 4.9 min (14 faces) on 16 vCPUs (AMD EPYC), summing to 12 min.", "r²SCAN+rVV10 single point, 27 runs: from 11 s (12 atoms, 120 k-points) to 3.0 min (72 atoms, 35 k-points, cell with vacuum) on 16 vCPUs, summing to 32 min.", "r²SCAN+rVV10 single point, 5 runs: from 12 s (6 atoms, 70 k-points) to 19 s (12 atoms, 42 k-points) on 4 vCPUs (AMD EPYC), summing to 75 s.", "r²SCAN+rVV10 relaxation in a fixed cell, 4 runs (cell with vacuum): from 59 s (48 atoms, 4 k-points, 8 steps) to 2.2 min (72 atoms, 6 k-points, 8 steps) on 16 vCPUs (AMD EPYC), summing to 6.4 min.", "r²SCAN+rVV10 single point with band energies, 2 runs (72 atoms, 12 k-points, bands at 17 k-points, cell with vacuum): 2.8 to 3.4 min each on 16 vCPUs (AMD EPYC).", "r²SCAN+rVV10 single point with band energies, 2 runs (6 atoms, bands at 1 k-point): 10 s (50 k-points) and 18 s (96 k-points) on 4 vCPUs.", "HSE06 single point with band energies (6 atoms, 96 k-points, bands at 7 k-points): 35 s on 16 vCPUs (AMD EPYC).", "HSE06 single point, 2 runs (48 atoms, 4 k-points, cell with vacuum): 97 s to 1.8 min each on 16 vCPUs (AMD EPYC).", "Together these used 16 vCPU-hours.", "These runs were for 7 cuts of its faces together."]}}